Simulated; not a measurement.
{"title": "Ordered monolayers of R–COOH (R = 1H,1H,2H,2H-perfluorohexyl) on bare W(110)", "method": "Plane-wave PAW DFT in VASP 6.6.1, at 0 K with no vibrations. rev-vdW-DF2 relaxed the structures, and r²SCAN+rVV10, optB88-vdW and BEEF-vdW are single points on those. The three vdW-DFs use VASP's recommended PAW datasets at 500 eV, and r²SCAN+rVV10 harder ones at 600 eV. The single points have real-space projectors, a dipole correction and on a metal a finer mesh of k-points than the relaxations. Smearing is Gaussian, of 0.15 eV on a metal and otherwise 0.03, and energies are extrapolated to none. At each density, rigid molecules with extended chains were packed from random starts, the learned potential PET-MAD-S with D3 relaxed and varied the best of those, and DFT relaxed the lowest few. The free molecule is the lowest of up to four conformers, with its chain extended. A second search on the potential began from the lowest arrangements of the heads and their protons that it had found with ethyl tails.", "known_errors": "This kind of calculation missed our marks against measured monolayers, each of which was compared at its measured density, or else at the one with the lowest energy per molecule. For 33 layers the change of work function was off by 0.5 to 0.6 eV (69 to 87%, by the functional), mostly too negative, which is about as poor as guessing one value. Only 8 of those were measured from a clean face, and there rev-vdW-DF2 was off by 0.4 eV (56%). The tilts of 22 were off by 23° (109%), mostly too large. The thicknesses of 13 were off by 18%, and the densities of 18 by 19%, both mostly too small. The energies are unchecked. A second, harder search of 55 random layers found a packing over 0.1 eV lower for 3 of them, by up to 0.3 eV (16%). It moved their changes of work function, which depend strongly on the packing, by about 0.14 eV (12%) on average, and by up to 1.6 eV. Finer k-points moved 16 layers' energies by at most 0.02 eV (0.3% on average). The layer is a perfect crystal with at most three molecules in its cell, on a flat face. So small a cell can space the heads unevenly, which overstates a layer's crowding. A real layer has disordered chains, domains and pinholes, and may rebuild the face, as thiolates do on Cu, Ag and Au by binding adatoms. The search started from the stated form of the head, with acidic protons free to move, so another form may be lower. No barrier to forming the layer, or to its falling apart, was calculated. The energies leave out the entropy that a gas loses on binding, and any solvent, so they don't by themselves say which density forms. ", "face": {"name": "bare W(110)", "made": "The slab was cut from the bulk crystal, with 4 atomic layers. The lowest 2 are held at the bulk's places. It keeps the lattice constants of r²SCAN+rVV10, and was relaxed again in each layer's own cell."}, "molecule": {"formula": "C₇H₅F₉O₂", "smiles": "OC(=O)CCC(F)(F)C(F)(F)C(F)(F)C(F)(F)F", "R": "1H,1H,2H,2H-perfluorohexyl"}, "equation": "R–COOH → RCOO* + ½ H₂", "notation": "* marks what is on the face, and a negative energy is downhill from the clean face and the gas. A tilt is from the face's normal, and the thickness runs from the clean face's highest atom to each molecule's highest, both other than H, and is averaged over the cell's molecules. The change of work function is that of the vacuum level over the face, against that under the slab.", "layers": [{"molecules_per_nm²": 3.54, "area_per_molecule_Å²": 28.3, "molecules_in_the_cell": 1, "k_points": "8×8", "energy_of_the_equation_per_molecule_eV": {"rev-vdW-DF2": -2.62, "r²SCAN+rVV10": -2.9, "optB88-vdW": -2.91, "BEEF-vdW": -2.1}, "energy_per_area_in_rev-vdW-DF2_eV_per_nm²": -9.3, "change_of_work_function_eV": {"rev-vdW-DF2": 0.79, "r²SCAN+rVV10": 0.7, "optB88-vdW": 0.87, "BEEF-vdW": 0.92}, "work_function_of_the_clean_slab_eV": {"rev-vdW-DF2": 5.11, "r²SCAN+rVV10": 5.02, "optB88-vdW": 5.06, "BEEF-vdW": 5.06}, "tilt_of_each_tail_degrees": [40], "thickness_Å": 9.3, "gauche_bonds_within_the_cell's_tails": 0, "each_molecule's_bonds_to_the_face_Å": ["O–W 2.15, O–W 2.16, O–W 2.19, O–W 2.19, C–W 2.21, C–W 2.74"], "packings_relaxed_with_the_potential": 223, "DFT's_other_packings_above_it_eV_per_molecule": [0.01, 0.05, 0.27], "notes_on_the_results": {"doubts": ["A carboxylate has bent over, and binds through its carbon too, with two single C–O bonds. Its dipole is unlike the upright form's."]}}, {"molecules_per_nm²": 2.83, "area_per_molecule_Å²": 35.3, "molecules_in_the_cell": 1, "k_points": "6×8", "energy_of_the_equation_per_molecule_eV": {"rev-vdW-DF2": -2.56, "r²SCAN+rVV10": -2.79, "optB88-vdW": -2.82, "BEEF-vdW": -2.04}, "energy_per_area_in_rev-vdW-DF2_eV_per_nm²": -7.3, "change_of_work_function_eV": {"rev-vdW-DF2": 0.0, "r²SCAN+rVV10": -0.1, "optB88-vdW": 0.05, "BEEF-vdW": 0.11}, "work_function_of_the_clean_slab_eV": {"rev-vdW-DF2": 5.11, "r²SCAN+rVV10": 5.03, "optB88-vdW": 5.08, "BEEF-vdW": 5.07}, "tilt_of_each_tail_degrees": [53], "thickness_Å": 8.2, "gauche_bonds_within_the_cell's_tails": 0, "each_molecule's_bonds_to_the_face_Å": ["O–W 2.16, O–W 2.16, O–W 2.18, O–W 2.21, C–W 2.23, C–W 2.72"], "packings_relaxed_with_the_potential": 222, "DFT's_other_packings_above_it_eV_per_molecule": [0.03, 0.14], "notes_on_the_results": {"doubts": ["A carboxylate has bent over, and binds through its carbon too, with two single C–O bonds. Its dipole is unlike the upright form's."]}}, {"molecules_per_nm²": 2.36, "area_per_molecule_Å²": 42.4, "molecules_in_the_cell": 1, "k_points": "5×8", "energy_of_the_equation_per_molecule_eV": {"rev-vdW-DF2": -2.74, "r²SCAN+rVV10": -2.96, "optB88-vdW": -2.97, "BEEF-vdW": -2.25}, "energy_per_area_in_rev-vdW-DF2_eV_per_nm²": -6.5, "change_of_work_function_eV": {"rev-vdW-DF2": 0.26, "r²SCAN+rVV10": 0.17, "optB88-vdW": 0.3, "BEEF-vdW": 0.35}, "work_function_of_the_clean_slab_eV": {"rev-vdW-DF2": 5.07, "r²SCAN+rVV10": 5.01, "optB88-vdW": 5.06, "BEEF-vdW": 5.06}, "tilt_of_each_tail_degrees": [61], "thickness_Å": 7.4, "gauche_bonds_within_the_cell's_tails": 0, "each_molecule's_bonds_to_the_face_Å": ["O–W 2.14, O–W 2.15, O–W 2.17, O–W 2.19, C–W 2.21, C–W 2.79"], "packings_relaxed_with_the_potential": 236, "DFT's_other_packings_above_it_eV_per_molecule": [0.41], "notes_on_the_results": {"doubts": ["A carboxylate has bent over, and binds through its carbon too, with two single C–O bonds. Its dipole is unlike the upright form's."]}}], "between_the_densities": {"molecules_per_nm²_with_the_lowest_energy_per_molecule": {"rev-vdW-DF2": 2.36, "r²SCAN+rVV10": 2.36, "optB88-vdW": 2.36, "BEEF-vdW": 2.36}, "one_density_is_within_0.05_eV_of_the_lowest_in_every_method": true, "energy_of_each_added_molecule_eV": {"from 2.36 to 2.83 per nm²": {"rev-vdW-DF2": -1.7, "r²SCAN+rVV10": -1.9, "optB88-vdW": -2.1, "BEEF-vdW": -1.0}, "from 2.83 to 3.54 per nm²": {"rev-vdW-DF2": -2.9, "r²SCAN+rVV10": -3.3, "optB88-vdW": -3.3, "BEEF-vdW": -2.4}}, "note": "An added molecule's energy is a small difference between two layers, which magnifies their errors several times."}, "structure_of_one_layer": {"molecules_per_nm²": 3.54, "cell_Å": [[-5.476, 0.0, 0.0], [-0.913, -5.162, 0.0], [0.0, 0.0, 36.0]], "atoms_Å": ["W -3.65 -1.29 1.00 held", "W -2.74 0.00 3.24 held", "W -2.74 -3.88 5.50", "W -1.79 -2.55 7.70", "W -0.91 -1.29 1.00 held", "W 0.00 0.00 3.24 held", "W -5.48 -3.87 5.51", "W -4.56 -2.58 7.70", "W -2.74 -3.87 1.00 held", "W -1.83 -2.58 3.24 held", "W -0.89 -1.28 5.46", "W -0.04 -0.05 7.70", "W -5.48 -3.87 1.00 held", "W -4.56 -2.58 3.24 held", "W -3.65 -1.30 5.48", "W -2.80 -0.04 7.67", "O -3.91 -3.87 9.34", "C -2.69 -3.19 9.61", "O -1.54 -3.96 9.36", "C -2.74 -2.54 10.97", "C -1.41 -1.95 11.44", "C -1.58 -1.40 12.84", "F -2.12 -2.36 13.66", "F -2.47 -0.33 12.82", "C -0.27 -0.90 13.51", "F 0.18 0.18 12.78", "F 0.65 -1.90 13.40", "C -0.37 -0.49 15.01", "F -0.79 -1.56 15.75", "F -1.27 0.52 15.13", "C 0.96 -0.00 15.68", "F 0.68 0.40 16.94", "F 1.49 1.04 15.00", "F 1.85 -1.01 15.73", "H -3.52 -1.77 10.94", "H -3.07 -3.32 11.69", "H -1.08 -1.13 10.78", "H -0.63 -2.72 11.45"]}, "run_times": ["rev-vdW-DF2 relaxation of a molecule in VASP, with the learned potential PET-MAD-S choosing the steps, 2 runs (23 atoms): 776 to 960 s each on 32 vCPUs (AMD EPYC).", "single points of a molecule in VASP, in rev-vdW-DF2, optB88-vdW, BEEF-vdW (23 atoms): 309 s on 32 vCPUs (AMD EPYC).", "single points of a molecule in VASP, in r²SCAN+rVV10 (23 atoms): 320 s on 32 vCPUs (AMD EPYC).", "rev-vdW-DF2 relaxation of a molecule in VASP, with the learned potential PET-MAD-S choosing the steps (2 atoms): 160 s on 8 vCPUs (AMD EPYC).", "single points of a molecule in VASP, in rev-vdW-DF2, optB88-vdW, BEEF-vdW (2 atoms): 206 s on 8 vCPUs (AMD EPYC).", "single points of a molecule in VASP, in r²SCAN+rVV10 (2 atoms): 183 s on 8 vCPUs (AMD EPYC).", "search over packings with the learned potential PET-MAD-S and D3, 18 runs (26 to 46 atoms): 132 to 472 s each on 16 vCPUs (AMD EPYC, Intel Xeon).", "rev-vdW-DF2 relaxation in VASP, with the learned potential PET-MAD-S choosing the steps, 23 runs (16 to 46 atoms): 817 to 8,389 s each on 16 vCPUs (AMD EPYC, Intel Xeon).", "single points in VASP, in rev-vdW-DF2, optB88-vdW, BEEF-vdW, 6 runs (16 to 46 atoms): 1,946 to 3,316 s each on 16 vCPUs (AMD EPYC, Intel Xeon).", "single points in VASP, in r²SCAN+rVV10, 6 runs (16 to 46 atoms): 2,468 to 7,226 s each on 32 vCPUs (AMD EPYC, Intel Xeon).", "single points in VASP, in rev-vdW-DF2, with spin, 3 runs (38 to 46 atoms): 760 to 1,683 s each on 16 vCPUs (AMD EPYC)."]}